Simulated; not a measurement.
{"formula": "Ba5PN5", "space_group": "C2/m", "property": "orbital make-up of the electronic states", "method": {"name": "r²SCAN, with Löwdin's projections of the states", "program": "our DFT code", "known_error": "In our tests on 61 crystals, our DFT code and VASP agreed within 0.05 eV on a centre and 1 point on a share nine times in ten, but another choice of orbitals often changes a share by 10 to 60% of itself, and typically moves a centre by 0.1 eV, or by 0.3 for an early metal's d and 0.7 for a metal's p."}, "notes": ["Our DFT code projects the states on free atoms' orbitals, made orthogonal by Löwdin's method, and our own script averages over energy, so counts and shares are approximate.", "A shell's centre is the mean energy of the middle 80% of its filled states, over all its element's atoms, and its marks are the means around their 10% and 90% points. Its count includes its share of the bonds, so a formally empty shell has one too.", "What a shell has below the lowest energy that is counted, as in the 2s bands of N, O and F, is left out, so its count can be short.", "Energies are from the Fermi level, and states are counted down to −12 eV, or −17 for Ba 5p. A shell may have gaps between its marks, so its centre is a mean and needn't be a level. Weight in a distant band can pull a mark far out, and the centre too.", "Densities of states are of both spins, and are converged to about 5%, except beside narrow peaks and in dips. Those at the Fermi level are averaged over about 0.1 eV, so beside a steep edge they take in its tail.", "The rest of the states lies in shells that aren't named, such as most elements' outer s, or in no orbital, as between the atoms. Most metals' empty p shells aren't projected on, so their neighbours' counts and shares take in part of that weight.", "The empty d shell of Ba is projected on for the shares, and not for the counts.", "The d shell of Ba is wide enough to take in part of the neighbours' states, so its weight at the Fermi level can be too high.", "These states are calculated without spin–orbit coupling, which would split Ba 5p."], "caution": "The crystal's structure or ground state is in some doubt; see the notes after the results.", "structure": {"cell": {"a": 10.476, "b": 11.536, "c": 9.324, "beta": 110.57}, "sites": [["Ba", "4i", 0.0757, 0, 0.202], ["Ba", "4i", 0.329, 0, 0.0022], ["Ba", "4i", 0.4008, 0, 0.6352], ["Ba", "8j", 0.1763, 0.2633, 0.7614], ["P", "4g", 0, 0.2412, 0], ["N", "4i", 0.3482, 0, 0.3185], ["N", "8j", 0.054, 0.3252, 0.1559], ["N", "8j", 0.1249, 0.1523, 0.9946]], "relaxed_in": "r²SCAN", "starting_structure": "a guess, made by putting other elements into another crystal's structure, and relaxing or resizing it with learned potentials"}, "values": {"filled_shells": {"Ba 5p": {"electrons_per_atom": 5.9, "centre_eV": -12.51, "lower_mark_eV": -13.8, "upper_mark_eV": -11.6}, "P 3p": {"electrons_per_atom": 1.2, "centre_eV": -4.24, "lower_mark_eV": -7.0, "upper_mark_eV": -3.9}, "N 2p": {"electrons_per_atom": 4.5, "centre_eV": -1.66, "lower_mark_eV": -4.5, "upper_mark_eV": -0.4}}, "states_at_the_fermi_level_per_eV_per_atom": 0.21, "mean_states_per_eV_per_atom_in_ranges_from_the_fermi_level": {"−1.5 to 0 eV": 0.92, "−0.3 to 0 eV": 0.52, "0 to 0.3 eV": 0.15, "0 to 1.5 eV": 0.15}, "shares_at_the_fermi_level_percent": {"N 2p": 64, "Ba 5d": 17, "the rest": 18}, "states_at_the_fermi_level_per_eV_per_atom_of_its_element": {"Ba 5d": 0.082, "P 3p": 0.002, "N 2p": 0.3}}, "ground_state": {"method": "r²SCAN", "program": "our DFT code", "energy_above_hull_meV_per_atom": 0, "magnetic_order": "ferrimagnetic", "kind_of_order_is_decided_in_this_method": false}, "notes_on_the_results": {"notes": ["Within 1.5 eV of the Fermi level the density of states, per eV and atom and averaged over about 0.1 eV, is highest (1.40) at −0.85 eV. It stays above half of that from −1.73 to −0.23 eV, which reaches beyond those 1.5 eV. Unaveraged, it is under 0.002, as in a gap or a very light band, from about +0.72 to +1.02 eV.", "The remaining notes are on the crystal's structure and ground state.", "The magnetic order is undecided, since a rougher run with opposed spins, which are slight within the atomic spheres, ended near or below parallel spins and wasn't followed up. DFT often gives a metal weak moments that the real one lacks, so this one's may not be real.", "The ground state's Fermi level lies about 0.7 eV below a gap of about 0.3 eV, with 2 holes between them for every 22 atoms."]}, "run_times": {"this_property": ["Our DFT code, r²SCAN single point with density of states, 2 runs (22 atoms, 100 k-points, 648-point k-mesh for the density of states, spin-polarised): 3.6 to 3.8 min each on 16 vCPUs (AMD EPYC).", "Of these, the runs added for the analysis of the shells (methods run: r²SCAN) used 58 vCPU-minutes.", "Of these, the runs added for the analysis of the Fermi level (methods run: r²SCAN) used 60 vCPU-minutes.", "A calculation may also rest on runs that weren't added for it."]}}